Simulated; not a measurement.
{"formula": "LaYCu4", "space_group": "Immm", "property": "plasma frequency and Fermi velocity", "method": {"name": "r²SCAN", "program": "The DFT code and BoltzTraP2 26.3.1", "known_error": "In our tests on 28 metals, its plasma frequencies missed the measured ones by 13% in the median and were mostly too high, most of all in the magnets Fe and FeSn, at 1.7 and 2.6 times the measured."}, "notes": ["BoltzTraP2 interpolated the bands from 6141 irreducible k-points. The sums over the Fermi surface are at 300 K, without spin–orbit coupling. The plasma frequency is Drude's, unscreened. All electrons are taken to have one mean free path λ, which isn't calculated. Correlations that make electrons heavier are left out."], "caution": "The crystal's structure or ground state is in some doubt; see the notes after the results.", "structure": {"cell": {"a": 4.233, "b": 7.358, "c": 7.469}, "sites": [["La", "2a", 0, 0, 0], ["Y", "2c", 0.5, 0.5, 0], ["Cu", "8l", 0, 0.3338, 0.2415]], "relaxed_in": "r²SCAN", "starting_structure": "a guess, made by putting other elements into another crystal's structure, and relaxing or resizing it with learned potentials"}, "values": {"plasma_frequency_eV": 4.41, "rms_fermi_velocity_1e5_m_per_s": 5.09, "resistivity_times_mean_free_path_1e-16_ohm_m2": 13.9, "lowest_plasma_frequency_eV": 3.26, "highest_plasma_frequency_eV": 5.07, "resistivity_times_mean_free_path_along_best_axis_1e-16_ohm_m2": 11.2, "resistivity_times_mean_free_path_along_worst_axis_1e-16_ohm_m2": 22.9}, "ground_state": {"method": "r²SCAN", "program": "dft", "energy_above_hull_meV_per_atom": 11, "magnetic_order": "none"}, "notes_on_the_results": {"notes": ["The plasma frequency is 5.07 eV along a, 4.69 along b and 3.26 along c, with a root mean square of 4.41. On their own k-mesh, these sums have 0.56 states per eV and atom at the Fermi level.", "The resistivity times λ is 11.2 × 10⁻¹⁶ Ω m² along a, 12.0 along b and 22.9 along c, with a harmonic mean of 13.9.", "The remaining notes are on the crystal's structure and ground state.", "The crystal's relaxation moved far from the starting structure.", "The crystal's relaxation began in space group Imm2 with 6 atoms in the primitive cell, and ended within 0.03 Å of the higher symmetry of space group Immm."]}, "run_times": {"this_property": ["r²SCAN single point with band energies (6 atoms, 384 k-points, bands at 120 k-points): 28 s on 4 vCPUs (AMD EPYC).", "r²SCAN single point with band energies, 13 runs (6 atoms, 384 k-points): from 14 s (bands at 317 k-points) to 33 s (bands at 1,228 k-points) on 16 vCPUs (AMD EPYC), summing to 4.7 min.", "BoltzTraP2, band interpolation and Boltzmann transport, 4 runs (6 atoms): from 6 s (5 bands, 120 irreducible k-points) to 35 s (5 bands, 2,178 irreducible k-points) on 4 vCPUs (AMD EPYC), summing to 57 s.", "BoltzTraP2, band interpolation and Boltzmann transport (6 atoms, 5 bands, 6,141 irreducible k-points): 3.9 min on 32 vCPUs (AMD EPYC).", "Together these used 3.4 vCPU-hours."]}}